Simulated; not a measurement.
{"formula": "Zn4B6O12Te", "space_group": "I-43m", "property": "phonon spectrum", "method": {"name": "harmonic phonons by finite displacements in r²SCAN", "program": "The DFT code for the forces and phonopy 4.13 for the interpolation, with our own scripts for the force constants and sums", "known_error": "In our tests of r²SCAN on insulators without moments, the highest optical frequency at Γ, without any longitudinal shift, was typically 1.3% from the measured one (91 crystals) and the entropy at 298 K 1.2% (62), with nine in ten within about 6 and 4%, but one soft polar mode was 30% too low."}, "notes": ["The force constants are from frozen waves at 3 distinct wavevectors, on a superlattice that is at least 13 Å across.", "The LO–TO splitting is from Born charges and ε∞ found by perturbation theory with r²SCAN.", "The optical frequencies at Γ are without the shift of the longitudinal modes.", "The sums over the modes are given whether or not the crystal survives to each temperature, and leave out anharmonicity and thermal expansion.", "An instability between the calculated wavevectors could be missed, as could a weak one to a uniform strain.", "The Debye temperature is that of a Debye spectrum with the same mean frequency, and can lie far from the usual one, which rests on the sound waves.", "The dispersion's lines are in the reciprocal axes of the conventional cell, and run from Γ up to the wave that doubles the primitive cell. A point with * is interpolated, which is least sure for the lowest branches, and can make a real mode imaginary. At ζ = 0 the longitudinal modes have their shift for that direction.", "The values leave out spin–orbit coupling.", "The remaining notes are on the crystal's structure and ground state.", "The gap in r²SCAN is typically 20 to 30% too narrow, by our tests.", "With spin–orbit coupling a gap in r²SCAN is usually too narrow, so it needn't be nearer the real one than the gap without."], "values": {"has_imaginary_modes": false, "highest_frequency_cm-1": 1135, "optical_frequencies_at_gamma_cm-1": [100, 100, 100, 146, 146, 146, 181, 181, 181, 188, 188, 194, 222, 222, 222, 279, 279, 279, 293, 293, 293, 376, 402, 402, 417, 446, 446, 446, 448, 448, 448, 610, 610, 610, 662, 662, 662, 676, 688, 688, 695, 695, 695, 777, 777, 777, 806, 806, 835, 858, 858, 858, 879, 879, 879, 986, 986, 986, 1024, 1024, 1024, 1064, 1064, 1064, 1068, 1068], "highest_longitudinal_frequency_at_gamma_cm-1": 1118, "frequencies_at_zone_boundary_cm-1": {"N": [71, 80, 82, 97, 129, 143, 151, 157, 169, 175, 189, 191, 197, 210, 217, 221, 230, 236, 244, 259, 263, 273, 322, 337, 344, 368, 385, 398, 414, 474, 485, 493, 510, 512, 532, 555, 572, 573, 652, 660, 677, 683, 687, 699, 707, 714, 770, 777, 836, 843, 845, 853, 856, 870, 870, 881, 889, 951, 951, 955, 986, 1018, 1027, 1034, 1054, 1070, 1074, 1088, 1135], "H": [74, 74, 74, 135, 135, 135, 166, 166, 166, 197, 197, 212, 212, 212, 219, 219, 219, 222, 252, 252, 252, 333, 333, 350, 350, 350, 437, 437, 437, 450, 450, 450, 453, 555, 555, 555, 581, 581, 581, 598, 598, 654, 654, 747, 747, 747, 754, 850, 850, 850, 868, 868, 868, 871, 871, 871, 931, 931, 931, 977, 983, 983, 983, 995, 1048, 1048, 1120, 1120, 1120]}, "dispersion_cm-1": {"(ζ, 0, 0)": {"ζ = 0": [0, 0, 0, 100, 100, 101, 146, 146, 146, 181, 181, 188, 188, 194, 208, 222, 222, 223, 279, 279, 289, 293, 293, 293, 376, 402, 402, 417, 446, 446, 447, 448, 448, 448, 610, 610, 616, 662, 662, 662, 676, 688, 688, 695, 695, 713, 777, 777, 777, 806, 806, 835, 858, 858, 879, 879, 879, 960, 986, 986, 990, 1024, 1024, 1064, 1064, 1064, 1068, 1068, 1118], "ζ = 1/2*": [72, 72, 80, 119, 119, 142, 150, 150, 161, 179, 187, 193, 193, 195, 222, 222, 228, 238, 250, 258, 258, 291, 326, 326, 356, 365, 413, 413, 414, 441, 458, 497, 497, 511, 544, 544, 578, 635, 635, 648, 652, 664, 669, 723, 723, 724, 744, 826, 826, 843, 848, 852, 852, 856, 874, 874, 893, 953, 953, 978, 984, 1009, 1009, 1032, 1044, 1061, 1097, 1097, 1128], "ζ = 1": [74, 74, 74, 135, 135, 135, 166, 166, 166, 197, 197, 212, 212, 212, 219, 219, 219, 222, 252, 252, 252, 333, 333, 350, 350, 350, 437, 437, 437, 450, 450, 450, 453, 555, 555, 555, 581, 581, 581, 598, 598, 654, 654, 747, 747, 747, 754, 850, 850, 850, 868, 868, 868, 871, 871, 871, 931, 931, 931, 977, 983, 983, 983, 995, 1048, 1048, 1120, 1120, 1120]}, "(ζ, ζ, 0)": {"ζ = 0": [0, 0, 0, 100, 100, 101, 146, 146, 146, 181, 181, 188, 188, 194, 208, 222, 222, 223, 279, 279, 289, 293, 293, 293, 376, 402, 402, 417, 446, 446, 447, 448, 448, 448, 610, 610, 616, 662, 662, 662, 676, 688, 688, 695, 695, 713, 777, 777, 777, 806, 806, 835, 858, 858, 879, 879, 879, 960, 986, 986, 990, 1024, 1024, 1064, 1064, 1064, 1068, 1068, 1118], "ζ = 1/4*": [57, 60, 82, 101, 108, 127, 146, 147, 152, 180, 183, 186, 191, 193, 215, 222, 227, 233, 260, 263, 274, 284, 310, 315, 369, 375, 396, 412, 425, 435, 463, 474, 486, 490, 566, 572, 595, 632, 663, 665, 674, 684, 689, 696, 703, 712, 767, 777, 805, 833, 839, 844, 853, 855, 876, 877, 883, 961, 971, 972, 987, 1005, 1029, 1056, 1062, 1065, 1074, 1078, 1126], "ζ = 1/2": [71, 80, 82, 97, 129, 143, 151, 157, 169, 175, 189, 191, 197, 210, 217, 221, 230, 236, 244, 259, 263, 273, 322, 337, 344, 368, 385, 398, 414, 474, 485, 493, 510, 512, 532, 555, 572, 573, 652, 660, 677, 683, 687, 699, 707, 714, 770, 777, 836, 843, 845, 853, 856, 870, 870, 881, 889, 951, 951, 955, 986, 1018, 1027, 1034, 1054, 1070, 1074, 1088, 1135]}, "(ζ, ζ, ζ)": {"ζ = 0": [0, 0, 0, 100, 100, 101, 146, 146, 146, 181, 181, 188, 188, 194, 208, 222, 222, 223, 279, 279, 289, 293, 293, 293, 376, 402, 402, 417, 446, 446, 447, 448, 448, 448, 610, 610, 616, 662, 662, 662, 676, 688, 688, 695, 695, 713, 777, 777, 777, 806, 806, 835, 858, 858, 879, 879, 879, 960, 986, 986, 990, 1024, 1024, 1064, 1064, 1064, 1068, 1068, 1118], "ζ = 1/2*": [80, 80, 80, 110, 110, 144, 144, 144, 187, 187, 187, 198, 223, 223, 223, 229, 229, 229, 229, 229, 269, 298, 298, 298, 376, 376, 376, 381, 381, 491, 491, 491, 536, 542, 542, 542, 565, 613, 613, 613, 670, 670, 670, 720, 720, 763, 763, 763, 841, 841, 841, 858, 858, 858, 863, 872, 872, 958, 958, 958, 997, 997, 1065, 1065, 1065, 1066, 1066, 1066, 1111], "ζ = 1": [74, 74, 74, 135, 135, 135, 166, 166, 166, 197, 197, 212, 212, 212, 219, 219, 219, 222, 252, 252, 252, 333, 333, 350, 350, 350, 437, 437, 437, 450, 450, 450, 453, 555, 555, 555, 581, 581, 581, 598, 598, 654, 654, 747, 747, 747, 754, 850, 850, 850, 868, 868, 868, 871, 871, 871, 931, 931, 931, 977, 983, 983, 983, 995, 1048, 1048, 1120, 1120, 1120]}}, "density_of_states": {"bin_width_cm-1": 100, "percent_of_modes": [4, 14, 13, 7, 8, 7, 9, 6, 13, 7, 9, 2]}, "mean_frequency_cm-1": 556, "mean_frequency_by_element_cm-1": {"Zn": 190, "B": 818, "O": 582, "Te": 138}, "debye_temperature_of_the_mean_frequency_K": 1067, "widest_gap_cm-1": 14, "branch_groups": [{"branches": 3, "range_cm-1": [0, 83], "kinetic_energy_percent": {"Te": 52, "Zn": 41}}, {"branches": 66, "range_cm-1": [97, 1135], "kinetic_energy_percent": {"O": 54, "B": 27, "Zn": 16}}], "zero_point_energy_meV_per_atom": 103.4, "vibrational_free_energy_meV_per_atom": {"50 K": 103, "100 K": 102, "200 K": 96, "298 K": 85, "600 K": 23, "1000 K": -110}, "vibrational_entropy_J_per_K_mol_atoms": {"50 K": 0.8, "100 K": 3.1, "200 K": 8.4, "298 K": 13.3, "600 K": 25.9, "1000 K": 37.2}, "isochoric_heat_capacity_J_per_K_mol_atoms": {"50 K": 1.8, "100 K": 5.2, "200 K": 10.4, "298 K": 14.5, "600 K": 20.9, "1000 K": 23.3}, "isochoric_specific_heat_at_298_K_J_per_g_K": 0.517, "mean_on_site_force_constant_N_per_m": {"Zn": 182, "B": 465, "O": 388, "Te": 182}, "rms_displacement_along_one_axis_at_298_K_Å": {"Zn": 0.076, "B": 0.062, "O": 0.068, "Te": 0.079}, "rms_displacement_along_one_axis_at_0_K_Å": {"Zn": 0.041, "B": 0.049, "O": 0.05, "Te": 0.035}}, "structure": {"cell": {"a": 7.751}, "sites": [["Zn", "8c", 0.1872, 0.1872, 0.1872], ["B", "12d", 0.25, 0.5, 0], ["O", "24g", 0.145, 0.145, 0.4334], ["Te", "2a", 0, 0, 0]], "relaxed_in": "r²SCAN", "starting_structure": "a guess, made by putting other elements into another crystal's structure, and relaxing or resizing it with learned potentials"}, "ground_state": {"method": "r²SCAN", "program": "dft", "energy_above_hull_meV_per_atom": 1, "magnetic_order": "none"}, "notes_on_the_results": {"notes": ["The zone's boundary is listed only where a wave doubles the cell. The softest mode there has 54% of its kinetic energy on Te and 39% on Zn. Te moves furthest."]}, "run_times": {"this_property": ["r²SCAN single point (23 atoms, 4×4×4 k-mesh): 9 s on 4 vCPUs (AMD EPYC).", "r²SCAN single point, 32 runs: from 9 s (23 atoms, 4×4×4 k-mesh) to 39 s (46 atoms, 32 k-points) on 16 vCPUs (AMD EPYC), summing to 10 min.", "r²SCAN DFPT permittivity and Born charges with their ground state (23 atoms, 4×4×4 k-mesh, further k-points of its own for the field's response): 13 s on 16 vCPUs (AMD EPYC).", "phonopy, phonon spectrum and thermal properties from given force constants (23 atoms): 3 s on 4 vCPUs (AMD EPYC).", "phonopy, phonon density of states from given force constants (23 atoms): 3 s on 4 vCPUs (AMD EPYC).", "phonopy, phonon dispersion from given force constants (23 atoms): 2 s on 4 vCPUs (AMD EPYC).", "Together these used 2.7 vCPU-hours."]}}